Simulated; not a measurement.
{"formula": "Rb2HgF5", "space_group": "C2/c", "property": "band gap", "method": {"name": "HSE06, without phonons or spin–orbit coupling, but for the values that name the coupling", "program": "dft", "known_error": "We have no test on such magnets, and in our tests on 44 magnetic insulators of 3d metals HSE06 missed the measured gap by 0.7 eV on average."}, "notes": ["Whether the gap is direct is judged in the zone of the magnetic cell, which is twice as large as the crystal's primitive cell and folds its bands.", "That is with the moments along c, and is only an estimate, since a magnet's band edges may be other states in the two methods.", "The remaining notes are on the crystal's structure and ground state.", "r²SCAN can choose the wrong magnetic order, or give one to a crystal that really has none."], "caution": "The crystal's structure or ground state is in some doubt; see the notes after the results.", "structure": {"cell": {"a": 12.609, "b": 6.118, "c": 9.027, "beta": 110.01}, "sites": [["Rb", "8f", 0.1635, 0.459, 0.3314], ["Hg", "4a", 0, 0, 0], ["F", "4e", 0, 0.1298, 0.25], ["F", "8f", 0.1234, 0.2438, 0.5902], ["F", "8f", 0.1321, 0.2193, 0.0354]], "relaxed_in": "r²SCAN", "starting_structure": "a guess, made by putting other elements into another crystal's structure, and relaxing or resizing it with learned potentials"}, "values": {"band_gap_eV": 1.51, "gap_type": "direct", "least_direct_gap_eV": 1.51, "band_gap_with_spin_orbit_eV": 1.53, "sizes_of_the_largest_moments_within_atomic_spheres_μB": {"Hg": 0.36, "F": 0.17}}, "ground_state": {"method": "r²SCAN", "program": "dft", "energy_above_hull_meV_per_atom": 0, "band_gap_eV": 0.36, "band_gap_with_spin_orbit_eV": 0.38, "magnetic_order": "antiferromagnetic"}, "notes_on_the_results": {"notes": ["The gap with spin–orbit coupling is HSE06's, plus the 0.02 eV that the coupling adds to the gap in r²SCAN on this structure.", "The coupling changes the ground state's gap by at most a third, and on average narrows its direct gaps by under a third of the least one, so the bands are taken not to be inverted by it.", "The remaining notes are on the crystal's structure and ground state.", "The ground state's band edges weren't searched for again with spin–orbit coupling, so its gap with that may be too wide."]}, "run_times": {"this_property": ["HSE06 single point with band energies (32 atoms, 12 k-points, bands at 6 k-points, spin-polarised): 59 s on 32 vCPUs (AMD EPYC)."]}}